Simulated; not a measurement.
{"material": "Pbam Bi₂Al₄O₉(010) on F-43m BN(110)", "family": "junctions of semiconductors and insulators", "design": {"substrate": "BN F-43m", "film": "Bi2Al4O9", "fit": 1}, "method": "One abrupt interface between two stoichiometric slabs in vacuum, at 0 K, with the film strained to the substrate. Indices are on the axes of each space group's standard setting. Each crystal was relaxed beforehand in r²SCAN+rVV10 in VASP. The learned potential PET-MAD ranked its faces and endings, and with D3 chose the arrangement, and but for magnetic metals and some other magnets set the film's thinning and inner displacements and each slab's far face, which DFT holds as they are. r²SCAN+rVV10 in our DFT code (PAW, 480 eV, dipole correction) relaxed up to 6 Å on each side of the interface, and the same atoms of each slab alone, for up to three pairs of endings. The values are those of the pair with the highest work of separation less the cost of its two cuts, which is the potential's less what the bare slabs gain in DFT. Band edges are those of the unstrained bulk crystals in HSE06, plus any spin–orbit shift from r²SCAN in VASP, lined up by the atoms' potentials in each slab's middle, and followed to the interface along any field there.", "check_against_measurements": {"summary": "The valence offsets were compared with published measurements on 103 pairs, whatever face was measured, and the conduction offsets on 40, many of them derived from measured gaps. They were 0.91 and 0.93 eV off (root mean square). Half of the valence offsets were within 0.38 eV, but 19 missed by over 1 eV, and the worst by 3.9 eV. Sorted afterwards, those with a face that is said to be made neutral by a partly filled plane, or with a warning of a field, did no better than predicting no change, and those with a gap of over 6 eV were about 1.2 eV off. The work and the dipole are unchecked. About a fifth of the library was added after this comparison: most of its magnets, ordered alloys and semimetals, every crystal of over 24 atoms, and those with Pr, Nd or a noble gas.", "properties": {"valence offset": {"bar": "missed, with a mean error in a change of 0.92 eV, against a bar of 0.35 and 1.76 for predicting no change", "least_change_taken_as_resolved": "0.95 eV"}, "conduction offset": {"bar": "missed, with a mean error in a change of 0.70 eV, against a bar of 0.35 and 1.42 for predicting no change", "least_change_taken_as_resolved": "0.95 eV"}}}, "known_limit": "Our DFT code often warns that a k-mesh, which is shifted off Γ, lacks the crystal's symmetry. For 107 bulk crystals with that warning, the HSE06 gaps were within 0.1 eV of VASP's. Its effect on the slabs is untested.", "warnings": ["Only those faces of Bi₂Al₄O₉ that have small cells were tried, so it may have one of lower energy.", "Nothing tests how far the two crystals would react in time, or whether this interface could be grown. Other faces, endings or oxygen contents can give very different values."], "caution": "Some of these results are doubtful; see the notes after them.", "substrate": {"formula": "BN", "space_group": "F-43m", "lattice_lengths_A": [3.611, 3.611, 3.611], "face": "(110)", "cells_in_the_ending": 1, "outer_planes_before_relaxing": "BN, BN at 1.3 Å, BN at 2.6 Å", "on_the_relaxed_bare_face": "each element's outermost atom lies at a depth of 0.0 Å for N and 0.2 Å for B", "hse06_gap_eV": 5.79, "r2scan_rvv10_gap_without_spin_orbit_coupling_eV": 4.96, "spin_orbit_coupling_included": false, "bare_ionisation_energy_eV": 7.94, "bare_electron_affinity_eV": 2.15}, "film": {"formula": "Bi2Al4O9", "space_group": "Pbam", "lattice_lengths_A": [7.695, 8.102, 5.677], "face": "(010)", "cells_in_the_ending": 1, "outer_planes_before_relaxing": "Bi, O₂ at 0.3 Å, Al at 1.4 Å, O₂ at 2.1 Å", "on_the_relaxed_bare_face": "each element's outermost atom lies at a depth of 0.0 Å for Bi, 0.2 Å for O and 1.6 Å for Al", "note": "The lattice lengths are the unstrained crystal's, and the bare levels the strained film's.", "hse06_gap_eV": 3.86, "r2scan_rvv10_gap_without_spin_orbit_coupling_eV": 3.17, "spin_orbit_coupling_included": true, "bare_ionisation_energy_eV": 6.39, "bare_electron_affinity_eV": 2.53}, "fit": "2 cells of Bi₂Al₄O₉(010) on 9 of BN(110), with [100] along [1-1-4], in 83.0 Å² and 348 atoms; the film is strained by −0.5% and −4.6% in the plane and +1.7% along its normal", "values": {"valence_offset_eV": -0.42, "conduction_offset_eV": -2.35, "work_of_separation_J_per_m2": 0.32, "shortest_distance_across_A": 1.56, "interface_dipole_eV": -1.97, "alignment": "staggered (type II), with the lower conduction edge in Bi₂Al₄O₉ and the higher valence edge in BN"}, "standard_errors": {}, "definitions": {"valence_offset_eV": "The film's valence edge less the substrate's.", "conduction_offset_eV": "The film's conduction edge less the substrate's.", "work_of_separation_J_per_m2": "The energy to part the interface into two relaxed slabs, with the film still strained.", "shortest_distance_across_A": "The shortest distance between an atom of the substrate and one of the film.", "interface_dipole_eV": "How far joining raises the film's levels against the substrate's, from where a common vacuum level puts them."}, "search": ["the learned potential PET-MAD, with D3's dispersion, relaxed 32 placings, and has a work of separation of 0.34 J/m² for this one", "BN ends, before relaxing and in one cell of its face, in BN, BN at 1.3 Å, BN at 2.6 Å", "Bi₂Al₄O₉ ends, before relaxing and in one cell of its face, in Bi, O₂ at 0.3 Å, Al at 1.4 Å, O₂ at 2.1 Å"], "other_endings": [], "bonding": "shortest distance across 1.56 Å (O–B, the film's atom first); contacts within 1.17 times their covalent radii and 0.7 Å of both atoms' shortest: O–B 2.4 per nm² at 1.56–1.57 Å, Bi–N 1.2 per nm² at 2.23 Å, Bi–B 1.2 per nm² at 2.58 Å", "structure": {"cell_A": [[2.553, 7.221, 0.0], [-10.212, 3.611, 0.0], [0.0, 0.0, 50.4]], "symbols": "B N B N B N B N B N B N B N B N B N B N B N B N B N B N B N B N B N B N B N B N B N B N B N B N B N B N B N B N B N B N B N B N B N B N B N B N B N B N B N B N B N B N B N B N B N B N B N B N B N B N B N B N B N B N B N B N B N B N B N B N B N B N B N B N B N B N B N B N B N B N B N B N B N B N B N B N B N B N B N B N B N B N B N B N B N B N B N B N B N B N B N B N B N B N B N B N B N B N B N Bi O O Al O O Al Al O O O Al Bi O O O O Bi Al O O Al Al O O O Al Bi O O O O Bi Al O O Al Al O O O Al Bi O O O O Bi Al O O Al Al O O O Al Bi O O O O Bi Al O O Al Al O O O Al O O Bi Bi O O Al O O Al Al O O O Al Bi O O O O Bi Al O O Al Al O O O Al Bi O O O O Bi Al O O Al Al O O O Al Bi O O O O Bi Al O O Al Al O O O Al Bi O O O O Bi Al O O Al Al O O O Al O O Bi", "substrate_atoms": 198, "positions_from_the_learned_potential_A": [[-7.66, 7.03, 7.24], [-6.38, 6.38, 7.02], [-6.38, 5.41, 8.24], [-7.66, 4.53, 8.26], [-7.66, 3.61, 9.58], [-6.38, 6.32, 9.56], [-6.38, 5.42, 10.83], [-7.66, 4.51, 10.83], [-7.66, 7.22, 12.11], [-6.38, 6.32, 12.11], [-6.38, 5.42, 13.38], [-7.66, 4.51, 13.38], [-7.66, 3.61, 14.66], [-6.38, 6.32, 14.66], [-6.38, 5.42, 15.94], [-7.66, 4.51, 15.94], [-7.66, 3.61, 17.18], [-6.38, 6.32, 17.2], [-6.37, 5.4, 18.48], [-7.65, 4.53, 18.49], [-7.66, 3.41, 19.5], [-6.36, 6.35, 19.72], [-7.66, 10.64, 7.24], [-6.38, 9.99, 7.02], [-6.38, 9.02, 8.24], [-7.66, 8.14, 8.26], [-7.66, 7.22, 9.58], [-6.38, 9.93, 9.56], [-6.38, 9.03, 10.83], [-7.66, 8.12, 10.83], [-10.21, 3.61, 12.11], [-6.38, 9.93, 12.11], [-6.38, 9.03, 13.38], [-7.66, 8.12, 13.38], [-7.66, 7.22, 14.66], [-6.38, 9.93, 14.66], [-6.38, 9.03, 15.94], [-7.66, 8.12, 15.94], [-7.66, 7.22, 17.18], [-6.38, 9.92, 17.21], [-6.38, 9.02, 18.51], [-7.66, 8.15, 18.52], [-7.62, 7.05, 19.52], [-6.38, 9.99, 19.73], [-5.11, 7.03, 7.24], [-3.83, 6.38, 7.02], [-3.83, 5.41, 8.24], [-5.11, 4.53, 8.26], [-5.11, 3.61, 9.58], [-3.83, 6.32, 9.56], [-3.83, 5.42, 10.83], [-5.11, 4.51, 10.83], [-5.11, 7.22, 12.11], [-3.83, 6.32, 12.11], [-3.83, 5.42, 13.38], [-5.11, 4.51, 13.38], [-5.11, 3.61, 14.66], [-3.83, 6.32, 14.66], [-3.83, 5.42, 15.94], [-5.11, 4.51, 15.94], [-5.1, 3.59, 17.19], [-3.83, 6.31, 17.21], [-3.81, 5.38, 18.5], [-5.1, 4.51, 18.49], [-5.11, 3.39, 19.53], [-3.84, 6.39, 19.78], [-7.66, 3.42, 7.24], [-6.38, 2.76, 7.02], [-3.83, 9.02, 8.24], [-5.11, 8.14, 8.26], [-5.11, 7.22, 9.58], [-6.38, 2.71, 9.56], [-3.83, 9.03, 10.83], [-5.11, 8.12, 10.83], [-7.66, 3.61, 12.11], [-6.38, 2.71, 12.11], [-3.83, 9.03, 13.38], [-5.11, 8.12, 13.38], [-5.11, 7.22, 14.66], [-6.38, 2.71, 14.66], [-3.83, 9.03, 15.94], [-5.11, 8.12, 15.94], [-5.1, 7.21, 17.18], [-6.39, 2.7, 17.2], [-3.83, 9.02, 18.5], [-5.11, 8.14, 18.5], [-5.1, 7.05, 19.5], [-6.41, 2.74, 19.73], [-2.55, 7.03, 7.24], [-1.28, 6.38, 7.02], [-1.28, 5.41, 8.24], [-2.55, 4.53, 8.26], [-2.55, 3.61, 9.58], [-1.28, 6.32, 9.56], [-1.28, 5.42, 10.83], [-2.55, 4.51, 10.83], [-2.55, 7.22, 12.11], [-1.28, 6.32, 12.11], [-1.28, 5.42, 13.38], [-2.55, 4.51, 13.38], [-2.55, 3.61, 14.66], [-1.28, 6.32, 14.66], [-1.28, 5.42, 15.94], [-2.55, 4.51, 15.94], [-2.54, 3.62, 17.24], [-1.28, 6.31, 17.21], [-1.29, 5.39, 18.56], [-2.55, 4.53, 18.53], [-2.54, 3.45, 19.95], [-1.27, 6.41, 19.77], [-5.11, 3.42, 7.24], [-3.83, 2.76, 7.02], [-3.83, 1.8, 8.24], [-2.55, 8.14, 8.26], [-2.55, 7.22, 9.58], [-3.83, 2.71, 9.56], [-3.83, 1.81, 10.83], [-2.55, 8.12, 10.83], [-5.11, 3.61, 12.11], [-3.83, 2.71, 12.11], [-3.83, 1.81, 13.38], [-2.55, 8.12, 13.38], [-2.55, 7.22, 14.66], [-3.83, 2.71, 14.66], [-3.83, 1.81, 15.94], [-2.55, 8.12, 15.94], [-2.54, 7.21, 17.19], [-3.83, 2.71, 17.21], [-3.82, 1.81, 18.53], [-2.56, 8.14, 18.5], [-2.53, 7.05, 19.55], [-3.86, 2.71, 19.75], [-0.0, 3.42, 7.24], [-8.94, 6.38, 7.02], [-8.94, 5.41, 8.24], [-0.0, 0.92, 8.26], [-7.66, 10.83, 9.58], [-8.94, 6.32, 9.56], [-8.94, 5.42, 10.83], [0.0, 0.9, 10.83], [0.0, 3.61, 12.11], [-8.94, 6.32, 12.11], [-8.94, 5.42, 13.38], [0.0, 0.9, 13.38], [-7.66, 10.83, 14.66], [-8.94, 6.32, 14.66], [-8.94, 5.42, 15.94], [0.0, 0.9, 15.94], [2.55, 7.22, 17.19], [-8.93, 6.32, 17.2], [-8.94, 5.42, 18.47], [0.01, 0.93, 18.5], [-7.67, 10.66, 19.51], [-8.9, 6.38, 19.66], [-0.0, 7.03, 7.24], [1.28, 6.38, 7.02], [1.28, 5.41, 8.24], [-0.0, 4.53, 8.26], [0.0, 3.61, 9.58], [1.28, 6.32, 9.56], [1.28, 5.42, 10.83], [0.0, 4.51, 10.83], [0.0, 7.22, 12.11], [1.28, 6.32, 12.11], [1.28, 5.42, 13.38], [0.0, 4.51, 13.38], [0.0, 3.61, 14.66], [1.28, 6.32, 14.66], [1.28, 5.42, 15.94], [0.0, 4.51, 15.94], [-0.01, 3.62, 17.25], [1.28, 6.31, 17.21], [1.25, 5.41, 18.55], [-0.01, 4.54, 18.57], [-0.06, 3.51, 19.91], [1.28, 6.41, 19.75], [-2.55, 3.42, 7.24], [-1.28, 2.76, 7.02], [-1.28, 1.8, 8.24], [-2.55, 0.92, 8.26], [0.0, 7.22, 9.58], [-1.28, 2.71, 9.56], [-1.28, 1.81, 10.83], [0.0, 8.12, 10.83], [-2.55, 3.61, 12.11], [-1.28, 2.71, 12.11], [-1.28, 1.81, 13.38], [-2.55, 0.9, 13.38], [0.0, 7.22, 14.66], [-1.28, 2.71, 14.66], [-1.28, 1.81, 15.94], [-2.55, 0.9, 15.94], [-0.0, 7.22, 17.19], [-1.27, 2.71, 17.21], [-1.29, 1.83, 18.54], [-2.56, 0.92, 18.5], [0.01, 7.06, 19.54], [-1.28, 2.67, 19.75], [-7.93, 9.88, 43.38], [0.3, 6.03, 43.19], [-2.32, 6.56, 42.12], [-0.6, 6.54, 41.81], [-2.62, 1.01, 41.51], [-0.01, 0.29, 41.66], [-3.56, 2.32, 40.65], [-1.04, 1.43, 40.65], [-0.42, 5.62, 40.34], [0.63, 2.02, 40.15], [-1.89, 3.01, 40.31], [-1.27, 4.4, 39.43], [1.84, 5.56, 39.4], [-1.32, 0.48, 39.09], [-3.87, 1.4, 39.08], [-2.57, 4.96, 38.36], [-0.01, 4.0, 38.28], [-9.47, 5.63, 38.0], [-0.12, 7.94, 37.97], [-0.63, 6.41, 37.33], [1.94, 5.55, 37.2], [0.25, 4.96, 36.64], [-2.23, 5.84, 36.64], [-2.27, 1.78, 36.64], [1.19, 3.44, 36.07], [-1.35, 4.39, 35.93], [-1.89, 2.86, 35.32], [2.43, 6.94, 35.26], [0.61, 5.84, 34.94], [-1.96, 6.75, 34.94], [-3.24, 3.14, 34.22], [-0.67, 2.23, 34.21], [1.15, 3.33, 33.9], [-0.61, 6.47, 33.84], [-0.07, 8.0, 33.22], [2.46, 7.04, 33.08], [-3.51, 2.23, 32.52], [-1.03, 1.35, 32.52], [-0.99, 5.4, 32.52], [0.66, 1.94, 31.95], [-1.91, 2.79, 31.81], [-1.37, 4.33, 31.2], [1.97, 5.66, 31.14], [1.25, 7.65, 30.82], [-1.32, 8.56, 30.82], [-2.6, 4.95, 30.09], [-0.02, 4.04, 30.1], [0.69, 2.05, 29.77], [-0.09, 7.94, 29.72], [-0.64, 6.4, 29.1], [1.94, 5.55, 28.96], [0.25, 4.96, 28.4], [-2.23, 5.84, 28.4], [-2.27, 1.78, 28.4], [1.21, 3.46, 27.82], [-1.35, 4.39, 27.72], [-1.9, 2.89, 27.1], [2.29, 6.98, 27.04], [0.54, 5.81, 26.59], [-1.96, 6.63, 26.54], [-3.17, 3.18, 25.87], [-0.7, 2.23, 26.02], [-8.97, 7.04, 25.64], [-0.65, 6.31, 25.32], [-0.1, 7.88, 24.73], [2.46, 7.04, 24.82], [-3.48, 2.24, 24.29], [-0.99, 1.38, 24.46], [-1.06, 5.19, 24.0], [0.67, 1.92, 23.84], [-1.88, 2.58, 23.41], [-1.31, 4.09, 22.62], [-2.55, 4.23, 21.26], [0.03, 3.84, 21.4], [-9.07, 5.51, 21.73], [-2.82, 8.07, 43.38], [-4.8, 7.83, 43.19], [-7.43, 8.36, 42.12], [-5.71, 8.35, 41.81], [-7.73, 2.82, 41.51], [-5.12, 2.1, 41.66], [-8.66, 4.12, 40.65], [-6.15, 3.23, 40.65], [-5.53, 7.42, 40.34], [-4.48, 3.82, 40.15], [-6.99, 4.82, 40.31], [-6.38, 6.2, 39.43], [-3.27, 7.37, 39.4], [-6.42, 2.28, 39.09], [-8.97, 3.21, 39.08], [-7.67, 6.77, 38.36], [-5.12, 5.81, 38.28], [-4.37, 3.82, 38.0], [-5.23, 9.75, 37.97], [-5.74, 8.22, 37.33], [-3.17, 7.36, 37.2], [-4.86, 6.76, 36.64], [-7.34, 7.64, 36.64], [-7.37, 3.59, 36.64], [-3.92, 5.24, 36.07], [-6.45, 6.2, 35.93], [-7.0, 4.66, 35.32], [-2.68, 8.74, 35.26], [-4.5, 7.65, 34.94], [-7.07, 8.56, 34.94], [-8.34, 4.95, 34.22], [-5.77, 4.04, 34.21], [-3.96, 5.13, 33.9], [-5.72, 8.27, 33.84], [-5.18, 9.81, 33.22], [-2.64, 8.85, 33.08], [-8.61, 4.03, 32.52], [-6.13, 3.15, 32.52], [-6.1, 7.2, 32.52], [-4.45, 3.75, 31.95], [-7.02, 4.6, 31.81], [-6.48, 6.13, 31.2], [-3.13, 7.47, 31.14], [-3.85, 9.46, 30.82], [-6.42, 10.37, 30.82], [-7.7, 6.76, 30.09], [-5.13, 5.85, 30.1], [-4.41, 3.85, 29.77], [-5.2, 9.74, 29.72], [-5.74, 8.21, 29.1], [-3.17, 7.36, 28.96], [-4.86, 6.76, 28.4], [-7.34, 7.64, 28.4], [-7.37, 3.59, 28.4], [-3.91, 5.26, 27.78], [-6.44, 6.21, 27.71], [-6.96, 4.67, 27.12], [-2.61, 8.66, 26.93], [-4.48, 7.66, 26.67], [-7.04, 8.68, 26.82], [-8.35, 4.92, 26.09], [-5.77, 4.04, 25.95], [-3.89, 5.24, 25.61], [-5.79, 8.29, 25.68], [-5.19, 9.67, 24.78], [-2.61, 8.83, 24.79], [-8.61, 4.05, 24.55], [-6.09, 3.13, 24.38], [-6.61, 6.99, 24.88], [-4.53, 3.48, 23.42], [-7.07, 4.47, 23.52], [-6.51, 6.21, 23.37], [-7.57, 6.8, 22.15], [-4.8, 6.25, 22.97], [-4.61, 4.74, 21.64]], "relaxed_positions_A": [[-7.66, 7.03, 7.24], [-6.38, 6.38, 7.02], [-6.38, 5.41, 8.24], [-7.66, 4.53, 8.26], [-7.66, 3.61, 9.58], [-6.38, 6.32, 9.56], [-6.38, 5.42, 10.83], [-7.66, 4.51, 10.83], [-7.66, 7.22, 12.11], [-6.38, 6.32, 12.11], [-6.38, 5.42, 13.38], [-7.66, 4.51, 13.38], [-7.66, 3.61, 14.66], [-6.38, 6.32, 14.66], [-6.38, 5.42, 15.94], [-7.66, 4.51, 15.94], [-7.66, 3.6, 17.18], [-6.38, 6.31, 17.2], [-6.37, 5.39, 18.5], [-7.65, 4.53, 18.5], [-7.66, 3.41, 19.5], [-6.35, 6.36, 19.73], [-7.66, 10.64, 7.24], [-6.38, 9.99, 7.02], [-6.38, 9.02, 8.24], [-7.66, 8.14, 8.26], [-7.66, 7.22, 9.58], [-6.38, 9.93, 9.56], [-6.38, 9.03, 10.83], [-7.66, 8.12, 10.83], [-10.21, 3.61, 12.11], [-6.38, 9.93, 12.11], [-6.38, 9.03, 13.38], [-7.66, 8.12, 13.38], [-7.66, 7.22, 14.66], [-6.38, 9.93, 14.66], [-6.38, 9.03, 15.94], [-7.66, 8.12, 15.94], [-7.66, 7.21, 17.19], [-6.38, 9.92, 17.2], [-6.39, 9.02, 18.52], [-7.66, 8.14, 18.52], [-7.62, 7.06, 19.54], [-6.39, 9.99, 19.74], [-5.11, 7.03, 7.24], [-3.83, 6.38, 7.02], [-3.83, 5.41, 8.24], [-5.11, 4.53, 8.26], [-5.11, 3.61, 9.58], [-3.83, 6.32, 9.56], [-3.83, 5.42, 10.83], [-5.11, 4.51, 10.83], [-5.11, 7.22, 12.11], [-3.83, 6.32, 12.11], [-3.83, 5.42, 13.38], [-5.11, 4.51, 13.38], [-5.11, 3.61, 14.66], [-3.83, 6.32, 14.66], [-3.83, 5.42, 15.94], [-5.11, 4.51, 15.94], [-5.1, 3.59, 17.19], [-3.83, 6.31, 17.21], [-3.8, 5.38, 18.52], [-5.1, 4.51, 18.51], [-5.11, 3.38, 19.53], [-3.84, 6.39, 19.79], [-7.66, 3.42, 7.24], [-6.38, 2.76, 7.02], [-3.83, 9.02, 8.24], [-5.11, 8.14, 8.26], [-5.11, 7.22, 9.58], [-6.38, 2.71, 9.56], [-3.83, 9.03, 10.83], [-5.11, 8.12, 10.83], [-7.66, 3.61, 12.11], [-6.38, 2.71, 12.11], [-3.83, 9.03, 13.38], [-5.11, 8.12, 13.38], [-5.11, 7.22, 14.66], [-6.38, 2.71, 14.66], [-3.83, 9.03, 15.94], [-5.11, 8.12, 15.94], [-5.1, 7.21, 17.18], [-6.38, 2.7, 17.2], [-3.83, 9.0, 18.52], [-5.11, 8.14, 18.49], [-5.1, 7.06, 19.51], [-6.41, 2.74, 19.74], [-2.55, 7.03, 7.24], [-1.28, 6.38, 7.02], [-1.28, 5.41, 8.24], [-2.55, 4.53, 8.26], [-2.55, 3.61, 9.58], [-1.28, 6.32, 9.56], [-1.28, 5.42, 10.83], [-2.55, 4.51, 10.83], [-2.55, 7.22, 12.11], [-1.28, 6.32, 12.11], [-1.28, 5.42, 13.38], [-2.55, 4.51, 13.38], [-2.55, 3.61, 14.66], [-1.28, 6.32, 14.66], [-1.28, 5.42, 15.94], [-2.55, 4.51, 15.94], [-2.55, 3.61, 17.25], [-1.28, 6.31, 17.21], [-1.28, 5.39, 18.57], [-2.55, 4.52, 18.56], [-2.54, 3.46, 19.93], [-1.27, 6.41, 19.78], [-5.11, 3.42, 7.24], [-3.83, 2.76, 7.02], [-3.83, 1.8, 8.24], [-2.55, 8.14, 8.26], [-2.55, 7.22, 9.58], [-3.83, 2.71, 9.56], [-3.83, 1.81, 10.83], [-2.55, 8.12, 10.83], [-5.11, 3.61, 12.11], [-3.83, 2.71, 12.11], [-3.83, 1.81, 13.38], [-2.55, 8.12, 13.38], [-2.55, 7.22, 14.66], [-3.83, 2.71, 14.66], [-3.83, 1.81, 15.94], [-2.55, 8.12, 15.94], [-2.55, 7.21, 17.19], [-3.83, 2.7, 17.21], [-3.82, 1.8, 18.54], [-2.56, 8.13, 18.5], [-2.53, 7.06, 19.56], [-3.86, 2.7, 19.77], [-0.0, 3.42, 7.24], [-8.94, 6.38, 7.02], [-8.94, 5.41, 8.24], [-0.0, 0.92, 8.26], [-7.66, 10.83, 9.58], [-8.94, 6.32, 9.56], [-8.94, 5.42, 10.83], [0.0, 0.9, 10.83], [0.0, 3.61, 12.11], [-8.94, 6.32, 12.11], [-8.94, 5.42, 13.38], [0.0, 0.9, 13.38], [-7.66, 10.83, 14.66], [-8.94, 6.32, 14.66], [-8.94, 5.42, 15.94], [0.0, 0.9, 15.94], [2.55, 7.21, 17.19], [-8.94, 6.32, 17.2], [-8.94, 5.42, 18.48], [0.01, 0.93, 18.5], [-7.67, 10.66, 19.51], [-8.9, 6.37, 19.68], [-0.0, 7.03, 7.24], [1.28, 6.38, 7.02], [1.28, 5.41, 8.24], [-0.0, 4.53, 8.26], [0.0, 3.61, 9.58], [1.28, 6.32, 9.56], [1.28, 5.42, 10.83], [0.0, 4.51, 10.83], [0.0, 7.22, 12.11], [1.28, 6.32, 12.11], [1.28, 5.42, 13.38], [0.0, 4.51, 13.38], [0.0, 3.61, 14.66], [1.28, 6.32, 14.66], [1.28, 5.42, 15.94], [0.0, 4.51, 15.94], [-0.02, 3.62, 17.25], [1.27, 6.31, 17.21], [1.25, 5.4, 18.56], [-0.01, 4.53, 18.58], [-0.05, 3.51, 19.89], [1.28, 6.4, 19.76], [-2.55, 3.42, 7.24], [-1.28, 2.76, 7.02], [-1.28, 1.8, 8.24], [-2.55, 0.92, 8.26], [0.0, 7.22, 9.58], [-1.28, 2.71, 9.56], [-1.28, 1.81, 10.83], [0.0, 8.12, 10.83], [-2.55, 3.61, 12.11], [-1.28, 2.71, 12.11], [-1.28, 1.81, 13.38], [-2.55, 0.9, 13.38], [0.0, 7.22, 14.66], [-1.28, 2.71, 14.66], [-1.28, 1.81, 15.94], [-2.55, 0.9, 15.94], [-0.0, 7.21, 17.2], [-1.28, 2.71, 17.22], [-1.29, 1.83, 18.54], [-2.55, 0.92, 18.5], [0.0, 7.07, 19.54], [-1.28, 2.66, 19.77], [-7.92, 9.9, 43.4], [0.31, 6.05, 43.21], [-2.31, 6.58, 42.14], [-0.6, 6.57, 41.82], [-2.61, 1.03, 41.53], [-0.01, 0.32, 41.67], [-3.55, 2.34, 40.67], [-1.04, 1.45, 40.67], [-0.41, 5.64, 40.35], [0.64, 2.04, 40.16], [-1.88, 3.03, 40.33], [-1.27, 4.42, 39.45], [1.85, 5.58, 39.42], [-1.31, 0.5, 39.11], [-3.86, 1.43, 39.1], [-2.56, 4.99, 38.38], [-0.0, 4.03, 38.29], [-9.47, 5.65, 38.02], [-0.11, 7.96, 37.99], [-0.62, 6.43, 37.35], [1.94, 5.58, 37.22], [0.26, 4.98, 36.66], [-2.23, 5.86, 36.66], [-2.26, 1.81, 36.66], [1.19, 3.46, 36.09], [-1.34, 4.41, 35.95], [-1.88, 2.88, 35.34], [2.43, 6.96, 35.28], [0.62, 5.87, 34.96], [-1.95, 6.77, 34.96], [-3.23, 3.16, 34.23], [-0.66, 2.26, 34.23], [1.16, 3.35, 33.91], [-0.61, 6.49, 33.86], [-0.06, 8.02, 33.24], [2.47, 7.07, 33.1], [-3.5, 2.25, 32.54], [-1.02, 1.37, 32.54], [-0.99, 5.42, 32.53], [0.67, 1.96, 31.97], [-1.9, 2.81, 31.83], [-1.36, 4.35, 31.21], [1.98, 5.68, 31.16], [1.26, 7.67, 30.84], [-1.31, 8.58, 30.84], [-2.59, 4.97, 30.11], [-0.02, 4.06, 30.11], [0.7, 2.07, 29.79], [-0.09, 7.96, 29.73], [-0.63, 6.43, 29.12], [1.94, 5.58, 28.98], [0.26, 4.98, 28.41], [-2.23, 5.86, 28.41], [-2.26, 1.81, 28.41], [1.21, 3.47, 27.84], [-1.35, 4.41, 27.75], [-1.89, 2.9, 27.11], [2.3, 7.0, 27.04], [0.55, 5.83, 26.61], [-1.96, 6.66, 26.56], [-3.17, 3.18, 25.9], [-0.69, 2.23, 26.04], [-8.97, 7.05, 25.65], [-0.65, 6.33, 25.33], [-0.1, 7.9, 24.76], [2.48, 7.05, 24.83], [-3.47, 2.26, 24.3], [-0.98, 1.39, 24.47], [-1.09, 5.18, 24.04], [0.68, 1.94, 23.88], [-1.87, 2.58, 23.4], [-1.31, 4.1, 22.61], [-2.56, 4.25, 21.27], [0.04, 3.85, 21.41], [-9.1, 5.52, 21.72], [-2.82, 8.1, 43.4], [-4.8, 7.86, 43.21], [-7.42, 8.38, 42.14], [-5.7, 8.37, 41.82], [-7.72, 2.84, 41.53], [-5.11, 2.12, 41.67], [-8.66, 4.14, 40.67], [-6.14, 3.26, 40.67], [-5.52, 7.45, 40.35], [-4.47, 3.84, 40.16], [-6.98, 4.84, 40.33], [-6.37, 6.23, 39.45], [-3.26, 7.39, 39.42], [-6.41, 2.3, 39.11], [-8.96, 3.23, 39.1], [-7.66, 6.79, 38.38], [-5.11, 5.83, 38.29], [-4.36, 3.84, 38.02], [-5.22, 9.77, 37.99], [-5.73, 8.24, 37.35], [-3.16, 7.38, 37.22], [-4.85, 6.78, 36.66], [-7.33, 7.66, 36.66], [-7.36, 3.61, 36.66], [-3.91, 5.26, 36.09], [-6.45, 6.22, 35.95], [-6.99, 4.68, 35.34], [-2.67, 8.77, 35.28], [-4.49, 7.67, 34.96], [-7.06, 8.58, 34.96], [-8.34, 4.97, 34.23], [-5.76, 4.06, 34.23], [-3.95, 5.16, 33.91], [-5.71, 8.29, 33.86], [-5.17, 9.83, 33.24], [-2.64, 8.87, 33.1], [-8.61, 4.05, 32.54], [-6.13, 3.17, 32.54], [-6.09, 7.23, 32.53], [-4.44, 3.77, 31.97], [-7.01, 4.62, 31.83], [-6.47, 6.15, 31.21], [-3.13, 7.49, 31.16], [-3.85, 9.48, 30.84], [-6.42, 10.39, 30.84], [-7.69, 6.78, 30.11], [-5.12, 5.87, 30.11], [-4.4, 3.88, 29.79], [-5.19, 9.76, 29.73], [-5.74, 8.23, 29.12], [-3.16, 7.38, 28.98], [-4.85, 6.78, 28.41], [-7.33, 7.66, 28.41], [-7.36, 3.61, 28.41], [-3.91, 5.27, 27.8], [-6.43, 6.23, 27.73], [-6.95, 4.69, 27.13], [-2.61, 8.67, 26.92], [-4.48, 7.67, 26.69], [-7.03, 8.7, 26.83], [-8.34, 4.93, 26.11], [-5.76, 4.05, 25.98], [-3.9, 5.24, 25.62], [-5.78, 8.3, 25.69], [-5.19, 9.69, 24.8], [-2.6, 8.85, 24.78], [-8.6, 4.06, 24.55], [-6.07, 3.15, 24.39], [-6.63, 7.01, 24.89], [-4.49, 3.55, 23.5], [-7.06, 4.48, 23.56], [-6.51, 6.23, 23.38], [-7.58, 6.79, 22.17], [-4.78, 6.27, 23.01], [-4.6, 4.77, 21.64]], "largest_force_eV_per_A": 0.097}, "notes_on_the_results": {"warnings": ["The joined cell has rearranged, moving an atom of O in Bi₂Al₄O₉ by 1.3 Å, and another search could end elsewhere."]}, "run_times": ["structure search with the learned potential PET-MAD and D3 (348 atoms): 1,944 s on 16 vCPUs (AMD EPYC).", "r²SCAN+rVV10 potentials and edges of a bulk crystal in our DFT code, 2 runs (2 to 30 atoms): 5 to 7 s each on 16 vCPUs (AMD EPYC).", "HSE06 band edges of a bulk crystal in our DFT code (2 atoms): 6 s on 16 vCPUs (AMD EPYC).", "HSE06 band edges of a bulk crystal in our DFT code (30 atoms): 16 s on 60 vCPUs (AMD EPYC).", "r²SCAN+rVV10 relaxation of a slab in our DFT code, 3 runs (150 to 348 atoms): 117 to 2,446 s each on 16 vCPUs (AMD EPYC, Intel Xeon).", "r²SCAN+rVV10 single point of a slab in our DFT code, 3 runs (150 to 348 atoms): 61 to 455 s each on 16 vCPUs (AMD EPYC, Intel Xeon)."]}